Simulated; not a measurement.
{"material": "Fm-3m PbS(100) on F-43m AlAs(110)", "family": "junctions of semiconductors and insulators", "design": {"substrate": "AlAs", "film": "PbS", "fit": 1}, "method": "One abrupt interface between two stoichiometric slabs in vacuum, at 0 K, with the film strained to the substrate. Indices are on the axes of each space group's standard setting. Each crystal was relaxed beforehand in r²SCAN+rVV10 in VASP. The learned potential PET-MAD ranked its faces and endings, and with D3 chose the arrangement, and but for magnetic metals and some other magnets set the film's thinning and inner displacements and each slab's far face, which DFT holds as they are. r²SCAN+rVV10 in our DFT code (PAW, 480 eV, dipole correction) relaxed up to 6 Å on each side of the interface, and the same atoms of each slab alone, for up to three pairs of endings. The values are those of the pair with the highest work of separation less the cost of its two cuts, which is the potential's less what the bare slabs gain in DFT. Band edges are those of the unstrained bulk crystals in HSE06, plus any spin–orbit shift, lined up by the atoms' potentials in each slab's middle, and followed to the interface along any field there. The spin–orbit shifts of PbS are HSE06's own, on that build. They're how far the whole zone's edges move, against the mean potential, when the coupling is turned on. The spin–orbit shifts of AlAs are from r²SCAN in VASP.", "check_against_measurements": {"summary": "The valence offsets were compared with published measurements on 103 pairs, whatever face was measured, and the conduction offsets on 40, many of them derived from measured gaps. They were 0.91 and 0.93 eV off (root mean square). Half of the valence offsets were within 0.38 eV, but 19 missed by over 1 eV, and the worst by 3.9 eV. Sorted afterwards, those with a face that is said to be made neutral by a partly filled plane, or with a warning of a field, did no better than predicting no change, and those with a gap of over 6 eV were about 1.2 eV off. The work and the dipole are unchecked. About a fifth of the library was added after this comparison: most of its magnets, ordered alloys and semimetals, every crystal of over 24 atoms, and those with Pr, Nd or a noble gas.", "properties": {"valence offset": {"bar": "missed, with a mean error in a change of 0.92 eV, against a bar of 0.35 and 1.76 for predicting no change", "least_change_taken_as_resolved": "0.95 eV"}, "conduction offset": {"bar": "missed, with a mean error in a change of 0.70 eV, against a bar of 0.35 and 1.42 for predicting no change", "least_change_taken_as_resolved": "0.95 eV"}}}, "known_limit": "Our DFT code often warns that a k-mesh, which is shifted off Γ, lacks the crystal's symmetry. For 107 bulk crystals with that warning, the HSE06 gaps were within 0.1 eV of VASP's. Its effect on the slabs is untested.", "warnings": ["Nothing tests how far the two crystals would react in time, or whether this interface could be grown. Other faces, endings or oxygen contents can give very different values."], "caution": "Some of these results are doubtful; see the notes after them.", "substrate": {"formula": "AlAs", "space_group": "F-43m", "lattice_lengths_A": [5.667, 5.667, 5.667], "face": "(110)", "cells_in_the_ending": 1, "outer_planes_before_relaxing": "AlAs, AlAs at 2.0 Å", "on_the_relaxed_bare_face": "each element's outermost atom lies at a depth of 0.0 Å for As and 0.7 Å for Al", "hse06_gap_eV": 1.98, "r2scan_rvv10_gap_without_spin_orbit_coupling_eV": 1.76, "spin_orbit_coupling_included": true, "bare_ionisation_energy_eV": 5.74, "bare_electron_affinity_eV": 3.76}, "film": {"formula": "PbS", "space_group": "Fm-3m", "lattice_lengths_A": [5.944, 5.944, 5.944], "face": "(100)", "cells_in_the_ending": 1, "outer_planes_before_relaxing": "PbS, PbS at 3.0 Å", "on_the_relaxed_bare_face": "each element's outermost atom lies at a depth of 0.0 Å for Pb and 0.1 Å for S", "note": "The lattice lengths are the unstrained crystal's, and the bare levels the strained film's.", "hse06_gap_eV": 0.3, "r2scan_rvv10_gap_without_spin_orbit_coupling_eV": 0.59, "spin_orbit_coupling_included": true, "bare_ionisation_energy_eV": 4.29, "bare_electron_affinity_eV": 3.98}, "fit": "4 cells of PbS(100) on 3 of AlAs(110), with [001] along [001], in 68.1 Å² and 118 atoms; the film is strained by +1.1% and −4.7% in the plane and +0.7% along its normal", "values": {"valence_offset_eV": -0.06, "conduction_offset_eV": -1.74, "work_of_separation_J_per_m2": 0.62, "shortest_distance_across_A": 2.29, "interface_dipole_eV": -1.52, "alignment": "between types I and II, as the two valence edges are nearly level"}, "standard_errors": {}, "definitions": {"valence_offset_eV": "The film's valence edge less the substrate's.", "conduction_offset_eV": "The film's conduction edge less the substrate's.", "work_of_separation_J_per_m2": "The energy to part the interface into two relaxed slabs, with the film still strained.", "shortest_distance_across_A": "The shortest distance between an atom of the substrate and one of the film.", "interface_dipole_eV": "How far joining raises the film's levels against the substrate's, from where a common vacuum level puts them."}, "search": ["the learned potential PET-MAD, with D3's dispersion, relaxed 32 placings, and has a work of separation of 0.57 J/m² for this one", "AlAs ends, before relaxing and in one cell of its face, in AlAs, AlAs at 2.0 Å", "PbS ends, before relaxing and in one cell of its face, in PbS, PbS at 3.0 Å"], "other_endings": [], "bonding": "shortest distance across 2.29 Å (S–Al, the film's atom first); contacts within 1.17 times their covalent radii and 0.7 Å of both atoms' shortest: S–Al 4.4 per nm² at 2.29–2.34 Å, Pb–As 4.4 per nm² at 2.82–3.00 Å", "structure": {"cell_A": [[0.0, 5.667, 0.0], [-12.022, 0.0, 0.0], [0.0, 0.0, 53.76]], "symbols": "Al As Al As Al As Al As Al As Al As Al As Al As Al As Al As Al As Al As Al As Al As Al As Al As Al As Al As Al As Al As Al As Al As Al As Al As Al As Al As Al As Pb S Pb S Pb S Pb S Pb S Pb S Pb S Pb S Pb S Pb S Pb S Pb S Pb S Pb S Pb S Pb S Pb S Pb S Pb S Pb S Pb S Pb S Pb S Pb S Pb S Pb S Pb S Pb S Pb S Pb S Pb S Pb S", "substrate_atoms": 54, "positions_from_the_learned_potential_A": [[-8.02, 5.24, 7.37], [-6.01, 4.08, 6.69], [-6.01, 2.85, 8.82], [-8.02, 1.43, 8.93], [-8.01, 5.65, 10.93], [-6.01, 4.22, 10.89], [-6.01, 2.83, 12.92], [-8.01, 1.42, 12.92], [-8.01, 0.0, 14.92], [-6.01, 4.25, 14.92], [-6.01, 2.83, 16.92], [-8.01, 1.42, 16.92], [-8.0, 5.67, 18.94], [-6.01, 4.24, 18.94], [-5.99, 2.79, 20.94], [-8.02, 1.41, 20.96], [-8.01, 5.56, 22.9], [-5.99, 4.25, 22.87], [-4.01, 5.24, 7.37], [-2.01, 4.08, 6.69], [-2.0, 2.85, 8.82], [-4.01, 1.43, 8.93], [-4.01, 5.65, 10.93], [-2.0, 4.22, 10.89], [-2.0, 2.83, 12.92], [-4.01, 1.42, 12.92], [-4.01, 0.0, 14.92], [-2.0, 4.25, 14.92], [-2.0, 2.83, 16.92], [-4.01, 1.42, 16.92], [-4.0, 5.65, 18.9], [-1.99, 4.25, 18.92], [-1.97, 2.91, 20.97], [-3.94, 1.46, 20.83], [-4.02, 0.02, 22.76], [-2.01, 4.24, 23.04], [-0.0, 5.24, 7.37], [-10.02, 4.08, 6.69], [-10.02, 2.85, 8.82], [-0.0, 1.43, 8.93], [-12.02, 5.65, 10.93], [-10.02, 4.22, 10.89], [-10.02, 2.83, 12.92], [0.0, 1.42, 12.92], [0.0, 0.0, 14.92], [-10.02, 4.25, 14.92], [-10.02, 2.83, 16.92], [-12.02, 1.42, 16.92], [-0.01, 5.66, 18.91], [-10.02, 4.26, 18.91], [-10.03, 2.79, 20.86], [-0.02, 1.41, 20.91], [-11.99, 5.6, 22.86], [-10.0, 4.16, 22.84], [-2.47, 0.0, 47.07], [-2.44, 2.84, 46.98], [-2.45, 2.84, 44.19], [-2.45, 0.01, 44.26], [-2.46, 0.01, 41.09], [-2.46, 2.84, 41.09], [-2.46, 2.84, 38.1], [-2.46, 0.01, 38.1], [-2.46, 0.01, 35.1], [-2.46, 2.84, 35.1], [-2.46, 2.84, 32.11], [-2.46, 0.01, 32.11], [-2.55, 5.64, 29.13], [-2.56, 2.81, 29.26], [-2.33, 2.46, 25.45], [-2.42, 5.33, 26.43], [-8.48, 0.0, 47.07], [-8.45, 2.84, 46.98], [-8.46, 2.84, 44.19], [-8.46, 0.01, 44.26], [-8.47, 0.01, 41.09], [-8.47, 2.84, 41.09], [-8.47, 2.84, 38.1], [-8.47, 0.01, 38.1], [-8.47, 0.01, 35.1], [-8.47, 2.84, 35.1], [-8.47, 2.84, 32.11], [-8.47, 0.01, 32.11], [-8.38, 0.03, 29.17], [-8.6, 2.86, 29.26], [-9.44, 2.89, 25.28], [-8.12, 0.46, 25.15], [-5.47, 2.83, 47.07], [-5.45, 0.0, 46.98], [-5.46, 0.01, 44.19], [-5.46, 2.84, 44.26], [-5.46, 2.84, 41.09], [-5.46, 0.01, 41.09], [-5.46, 0.01, 38.1], [-5.46, 2.84, 38.1], [-5.46, 2.84, 35.1], [-5.46, 0.01, 35.1], [-5.46, 0.01, 32.11], [-5.46, 2.84, 32.11], [-5.35, 2.84, 29.24], [-5.52, 0.03, 29.21], [-5.68, 4.92, 25.62], [-4.63, 1.4, 24.48], [-11.48, 2.83, 47.07], [-11.46, 0.0, 46.98], [-11.47, 0.01, 44.19], [-11.47, 2.84, 44.26], [-11.47, 2.84, 41.09], [-11.47, 0.01, 41.09], [-11.47, 0.01, 38.1], [-11.47, 2.84, 38.1], [-11.47, 2.84, 35.1], [-11.47, 0.01, 35.1], [-11.47, 0.01, 32.11], [-11.47, 2.84, 32.11], [-11.41, 2.83, 29.29], [-11.48, 0.09, 29.03], [-11.89, 4.96, 26.39], [-11.73, 1.35, 24.73]], "relaxed_positions_A": [[-8.02, 5.24, 7.37], [-6.01, 4.08, 6.69], [-6.01, 2.85, 8.82], [-8.02, 1.43, 8.93], [-8.01, 5.65, 10.93], [-6.01, 4.22, 10.89], [-6.01, 2.83, 12.92], [-8.01, 1.42, 12.92], [-8.01, 0.0, 14.92], [-6.01, 4.25, 14.92], [-6.01, 2.83, 16.92], [-8.01, 1.42, 16.92], [-8.0, 5.67, 18.95], [-6.0, 4.24, 18.95], [-5.99, 2.79, 20.94], [-8.01, 1.41, 20.98], [-8.0, 5.57, 22.94], [-5.99, 4.23, 22.9], [-4.01, 5.24, 7.37], [-2.01, 4.08, 6.69], [-2.0, 2.85, 8.82], [-4.01, 1.43, 8.93], [-4.01, 5.65, 10.93], [-2.0, 4.22, 10.89], [-2.0, 2.83, 12.92], [-4.01, 1.42, 12.92], [-4.01, 0.0, 14.92], [-2.0, 4.25, 14.92], [-2.0, 2.83, 16.92], [-4.01, 1.42, 16.92], [-3.99, 5.66, 18.91], [-1.99, 4.25, 18.92], [-1.97, 2.91, 20.98], [-3.94, 1.46, 20.85], [-4.05, 0.03, 22.8], [-2.02, 4.26, 23.05], [-0.0, 5.24, 7.37], [-10.02, 4.08, 6.69], [-10.02, 2.85, 8.82], [-0.0, 1.43, 8.93], [-12.02, 5.65, 10.93], [-10.02, 4.22, 10.89], [-10.02, 2.83, 12.92], [0.0, 1.42, 12.92], [0.0, 0.0, 14.92], [-10.02, 4.25, 14.92], [-10.02, 2.83, 16.92], [-12.02, 1.42, 16.92], [-0.0, 5.66, 18.92], [-10.01, 4.26, 18.92], [-10.02, 2.79, 20.88], [-0.01, 1.41, 20.93], [-11.99, 5.62, 22.89], [-10.0, 4.18, 22.86], [-2.48, 0.01, 47.02], [-2.46, 2.85, 46.93], [-2.47, 2.85, 44.15], [-2.47, 0.02, 44.21], [-2.47, 0.02, 41.04], [-2.47, 2.85, 41.04], [-2.47, 2.85, 38.05], [-2.47, 0.02, 38.05], [-2.47, 0.02, 35.06], [-2.47, 2.85, 35.06], [-2.47, 2.85, 32.06], [-2.47, 0.02, 32.06], [-2.56, 5.64, 29.09], [-2.55, 2.82, 29.21], [-2.35, 2.49, 25.45], [-2.43, 5.33, 26.4], [-8.49, 0.01, 47.02], [-8.47, 2.85, 46.93], [-8.48, 2.85, 44.15], [-8.48, 0.02, 44.21], [-8.48, 0.02, 41.04], [-8.48, 2.85, 41.04], [-8.48, 2.85, 38.05], [-8.48, 0.02, 38.05], [-8.48, 0.02, 35.06], [-8.48, 2.85, 35.06], [-8.48, 2.85, 32.06], [-8.48, 0.02, 32.06], [-8.39, 0.03, 29.1], [-8.58, 2.86, 29.21], [-9.4, 2.89, 25.29], [-8.12, 0.42, 25.2], [-5.49, 2.85, 47.02], [-5.46, 0.02, 46.93], [-5.47, 0.02, 44.15], [-5.47, 2.85, 44.21], [-5.48, 2.85, 41.04], [-5.48, 0.02, 41.04], [-5.48, 0.02, 38.05], [-5.48, 2.85, 38.05], [-5.48, 2.85, 35.06], [-5.48, 0.02, 35.06], [-5.48, 0.02, 32.06], [-5.48, 2.85, 32.06], [-5.37, 2.84, 29.17], [-5.55, 0.04, 29.19], [-5.67, 4.87, 25.68], [-4.69, 1.4, 24.52], [-11.5, 2.85, 47.02], [-11.48, 0.02, 46.93], [-11.48, 0.02, 44.15], [-11.48, 2.85, 44.21], [-11.49, 2.85, 41.04], [-11.49, 0.02, 41.04], [-11.49, 0.02, 38.05], [-11.49, 2.85, 38.05], [-11.49, 2.85, 35.06], [-11.49, 0.02, 35.06], [-11.49, 0.02, 32.06], [-11.49, 2.85, 32.06], [-11.44, 2.83, 29.23], [-11.51, 0.07, 29.04], [-11.89, 4.94, 26.36], [-11.72, 1.37, 24.74]], "largest_force_eV_per_A": 0.056}, "notes_on_the_results": {"warnings": ["Spin–orbit coupling may close or invert PbS's gap, so its edges may be out by a few tenths of an eV.", "The joined cell has rearranged, moving an atom of S in PbS by 2.3 Å, and another search could end elsewhere.", "The crystals have begun to react or mix, and the values include that. These atoms have lost at least half of their shortest bonds to their own crystal, and are bonded to the other: 1 S of PbS (from Pb to Al).", "The comparison with measurements had no search of the whole zone, and took every spin–orbit shift from r²SCAN, so it doesn't test how the edges of PbS are found here."]}, "run_times": ["structure search with the learned potential PET-MAD and D3 (118 atoms): 155 s on 16 vCPUs (Intel Xeon).", "r²SCAN+rVV10 potentials and edges of a bulk crystal in our DFT code, 2 runs (2 atoms): 4 to 5 s each on 16 vCPUs (AMD EPYC).", "HSE06 band edges of a bulk crystal in our DFT code, 2 runs (2 atoms): 6 to 8 s each on 16 vCPUs (AMD EPYC).", "r²SCAN+rVV10 relaxation of a slab in our DFT code, 3 runs (54 to 118 atoms): 34 to 214 s each on 16 vCPUs (AMD EPYC, Intel Xeon).", "r²SCAN+rVV10 single point of a slab in our DFT code, 3 runs (54 to 118 atoms): 18 to 87 s each on 16 vCPUs (AMD EPYC, Intel Xeon).", "HSE06 band edges of AlAs, at listed points and over the zone, in our DFT code (2 atoms): 8 s on 16 vCPUs (AMD EPYC).", "HSE06 band edges of PbS, at listed points and over the zone, in our DFT code (2 atoms): 9 s on 16 vCPUs (AMD EPYC).", "HSE06 band edges of PbS over the zone, without and with spin–orbit coupling, each started from r²SCAN, in our DFT code (2 atoms): 54 s on 16 vCPUs (Intel Xeon)."]}